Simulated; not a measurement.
{"formula": "Fr2NaRhF6", "space_group": "Fm-3m", "property": "Bader charges", "method": {"name": "r²SCAN, with Bader's analysis of the density", "program": "our DFT code", "known_error": "In our tests on over 100 crystals, our DFT code's and VASP's mean charges of an element differed by 0.01 e in the median, and by about 0.3 e at most, in perchlorates, where our DFT code's match a calculation with all the electrons."}, "notes": ["A Bader charge is not an oxidation state: in a salt it's usually smaller, and in an alloy it also counts how the atoms share the space.", "Our own script averages the atoms' charges, and gives any maximum of the density on a bond between two like atoms of a non-metal or metalloid to those atoms.", "The values leave out spin–orbit coupling.", "The remaining notes are on the crystal's structure and ground state.", "Nearly all the compounds of Fr from which the hull is built are copies of like elements' compounds, so a missing competing phase is likelier than usual.", "In our tests on compounds of Rh, Ir, Pd, Pt or Au with oxygen or a halogen, the gap in r²SCAN was typically 30 to 50% narrower than HSE06's, which may itself be too wide.", "With spin–orbit coupling a gap in r²SCAN is usually too narrow, so it needn't be nearer the real one than the gap without."], "values": {"mean_charges_e": {"Fr": 0.94, "Na": 0.92, "Rh": 1.64, "F": -0.74}, "mean_basin_volumes_Å3": {"Fr": 33.9, "Na": 9.0, "Rh": 11.8, "F": 14.3}}, "structure": {"cell": {"a": 8.871}, "sites": [["Fr", "8c", 0.25, 0.25, 0.25], ["Na", "4a", 0, 0, 0], ["Rh", "4b", 0.5, 0.5, 0.5], ["F", "24e", 0.2738, 0, 0]], "relaxed_in": "r²SCAN", "starting_structure": "a guess, made by putting other elements into another crystal's structure, with its cell estimated from like compounds, by learned potentials and a fit to DFT's volumes"}, "ground_state": {"method": "r²SCAN", "program": "our DFT code", "energy_above_hull_meV_per_atom": 0, "magnetic_order": "none"}, "run_times": {"this_property": ["Our DFT code, r²SCAN single point with Bader charges (10 atoms, 6×6×6 k-mesh): 13 s on 4 vCPUs (Intel Xeon)."]}}